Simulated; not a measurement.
{"formula": "Tl2RaS2", "space_group": "R-3m", "property": "Bader charges", "method": {"name": "r²SCAN+rVV10, with Bader's analysis of the density", "program": "our DFT code", "known_error": "In our tests on over 100 crystals, our DFT code's and VASP's mean charges of an element differed by 0.01 e in the median, and by about 0.3 e at most, in perchlorates, where our DFT code's match a calculation with all the electrons."}, "notes": ["A Bader charge is not an oxidation state: in a salt it's usually smaller, and in an alloy it also counts how the atoms share the space.", "Our own script averages the atoms' charges, and gives any maximum of the density on a bond between two like atoms of a non-metal or metalloid to those atoms.", "The values leave out spin–orbit coupling.", "The remaining notes are on the crystal's structure and ground state.", "Nearly all the compounds of Ra from which the hull is built are copies of like elements' compounds, so a missing competing phase is likelier than usual.", "The gap in r²SCAN+rVV10 is typically 20 to 30% too narrow, by our tests.", "With spin–orbit coupling a gap in r²SCAN+rVV10 is usually too narrow, so it needn't be nearer the real one than the gap without."], "values": {"mean_charges_e": {"Tl": 0.48, "Ra": 1.47, "S": -1.21}, "mean_basin_volumes_Å3": {"Tl": 31.7, "Ra": 30.9, "S": 32.8}}, "structure": {"cell": {"a": 4.462, "c": 27.811}, "sites": [["Tl", "6c", 0, 0, 0.2086], ["Ra", "3a", 0, 0, 0], ["S", "6c", 0, 0, 0.4028]], "relaxed_in": "r²SCAN+rVV10", "starting_structure": "a guess, made by putting other elements into another crystal's structure, with its cell estimated from like compounds, by learned potentials and a fit to DFT's volumes"}, "ground_state": {"method": "r²SCAN+rVV10", "program": "our DFT code", "energy_above_hull_meV_per_atom": 12, "magnetic_order": "none"}, "run_times": {"this_property": ["Our DFT code, r²SCAN+rVV10 single point with Bader charges (5 atoms, 338 k-points): 23 s on 4 vCPUs (Intel Xeon)."]}}